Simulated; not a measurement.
{"series": "Adsorption of the chlorosilanes on bare monoclinic ZrO₂(-111), beyond DFT", "what_changes": "the number of Cl", "about": "These values are gathered from the members' own records, and the series may have further members that aren't given here. A pair of members is compared in the methods that have both. The methods disagree on it if two put it in opposite orders, each by more than any stated margin, and it's otherwise too close to tell if one is within that margin. Signs are counted likewise. A percentage is null where the mean size is within the margin. Agreement between methods doesn't show that they're right.", "quantities": [{"quantity": "adsorption energy, in eV", "methods_and_checks": ["Plane-wave PAW DFT, with one adsorbate in a periodic slab's cell. A learned potential proposed the poses, r²SCAN+rVV10 relaxed the best, and the other functionals took its lowest structure, which they relaxed again on metals and left as it was elsewhere, so another form may be lower in them. Each value is for the lowest structure found in which the adsorbate stays whole, counted from the clean slab and the free adsorbate, and is negative for binding. A member that reacted in every start, or in effect in its lowest structure, is missing. Reactions weren't searched for and no barrier was calculated, so a member with no remark on a lower product may be only metastable too. Members can also differ in their cell, as each one's coverage shows, and unlike surfaces in their slab's thickness and in how fully they're ended. The methods beyond DFT are single points on r²SCAN+rVV10's structures. The RPA takes the whole slab and PBEsol's orbitals, and rSE adds renormalised single excitations. A CCSD(T)-corrected value is RPA+rSE's on the slab, or failing that r²SCAN+rVV10's, plus CCSD(T)'s difference from it on a capped cluster."], "members": [{"member": "SiH4", "note": "0.8 per nm²; Si bonded to the surface's O at 1.73 Å; the search also met a lower product of a reaction, at -0.81 eV in r²SCAN+rVV10; in r²SCAN+rVV10 its class is unchecked against measurements; in RPA+rSE its class is unchecked against measurements", "RPA+rSE": -0.63, "RPA": -0.44, "r²SCAN+rVV10": -0.7, "rev-vdW-DF2": -0.44, "RPBE-D3": -0.3, "HSE06-D3": -0.88, "ωB97M-V": -0.71}, {"member": "SiH2Cl2", "note": "0.8 per nm²; Si bonded to the surface's O at 1.64 Å; the search also met a lower product of a reaction, at -2.72 eV in r²SCAN+rVV10; in r²SCAN+rVV10 its class is unchecked against measurements; in RPA+rSE its class is unchecked against measurements", "RPA+rSE": -1.41, "RPA": -1.23, "r²SCAN+rVV10": -1.53, "rev-vdW-DF2": -1.21, "RPBE-D3": -1.02, "HSE06-D3": -1.76, "ωB97M-V": -1.6}, {"member": "SiCl4", "note": "0.8 per nm²; Si bonded to the surface's O at 1.68 Å; the search also met a lower product of a reaction, at -2.92 eV in r²SCAN+rVV10; in r²SCAN+rVV10 its class is unchecked against measurements; in RPA+rSE its class is unchecked against measurements", "RPA+rSE": -1.66, "RPA": -1.45, "r²SCAN+rVV10": -1.73, "rev-vdW-DF2": -1.43, "RPBE-D3": -1.14, "HSE06-D3": -2.04, "ωB97M-V": -1.87}], "agreement": {"margin": 0.05, "all methods": {"on_each_member's_sign": {"agree": 3, "disagree": 0}, "on_each_pair's_order": {"agree": 3, "disagree": 0}}, "RPA against RPA+rSE": {"on_each_member's_sign": {"agree": 3, "disagree": 0}, "on_each_pair's_order": {"agree": 3, "disagree": 0}, "mean_difference": 0.193, "mean_absolute_difference_as_percent_of_the_mean_size": 15.7, "mean_absolute_difference_in_changes_between_members_as_percent_of_their_mean_size": 2.9}, "r²SCAN+rVV10 against RPA+rSE": {"on_each_member's_sign": {"agree": 3, "disagree": 0}, "on_each_pair's_order": {"agree": 3, "disagree": 0}, "mean_difference": -0.0867, "mean_absolute_difference_as_percent_of_the_mean_size": 7.0, "mean_absolute_difference_in_changes_between_members_as_percent_of_their_mean_size": 4.9}, "rev-vdW-DF2 against RPA+rSE": {"on_each_member's_sign": {"agree": 3, "disagree": 0}, "on_each_pair's_order": {"agree": 3, "disagree": 0}, "mean_difference": 0.207, "mean_absolute_difference_as_percent_of_the_mean_size": 16.8, "mean_absolute_difference_in_changes_between_members_as_percent_of_their_mean_size": 3.9}, "RPBE-D3 against RPA+rSE": {"on_each_member's_sign": {"agree": 3, "disagree": 0}, "on_each_pair's_order": {"agree": 3, "disagree": 0}, "mean_difference": 0.413, "mean_absolute_difference_as_percent_of_the_mean_size": 33.5, "mean_absolute_difference_in_changes_between_members_as_percent_of_their_mean_size": 18.4}, "HSE06-D3 against RPA+rSE": {"on_each_member's_sign": {"agree": 3, "disagree": 0}, "on_each_pair's_order": {"agree": 3, "disagree": 0}, "mean_difference": -0.327, "mean_absolute_difference_as_percent_of_the_mean_size": 26.5, "mean_absolute_difference_in_changes_between_members_as_percent_of_their_mean_size": 12.6}, "ωB97M-V against RPA+rSE": {"on_each_member's_sign": {"agree": 3, "disagree": 0}, "on_each_pair's_order": {"agree": 3, "disagree": 0}, "mean_difference": -0.16, "mean_absolute_difference_as_percent_of_the_mean_size": 13.0, "mean_absolute_difference_in_changes_between_members_as_percent_of_their_mean_size": 12.6}}}]}